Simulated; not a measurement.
{"series": "Adsorption of PH3 on hydroxylated HfO₂, beyond DFT", "what_changes": "its form and face", "about": "These values are gathered from the members' own records, and the series may have further members that aren't given here. A pair of members is compared in the methods that have both. The methods disagree on it if two put it in opposite orders, each by more than any stated margin, and it's otherwise too close to tell if one is within that margin. Signs are counted likewise. A percentage is null where the mean size is within the margin. Agreement between methods doesn't show that they're right.", "quantities": [{"quantity": "adsorption energy, in eV", "methods_and_checks": ["Plane-wave PAW DFT, with one adsorbate in a periodic slab's cell. A learned potential proposed the poses, r²SCAN+rVV10 relaxed the best, and the other functionals took its lowest structure, which they relaxed again on metals and left as it was elsewhere, so another form may be lower in them. Each value is for the lowest structure found in which the adsorbate stays whole, counted from the clean slab and the free adsorbate, and is negative for binding. A member that reacted in every start, or in effect in its lowest structure, is missing. Reactions weren't searched for and no barrier was calculated, so a member with no remark on a lower product may be only metastable too. Members can also differ in their cell, as each one's coverage shows, and unlike surfaces in their slab's thickness and in how fully they're ended. The methods beyond DFT are single points on r²SCAN+rVV10's structures. The RPA takes the whole slab and PBEsol's orbitals, and rSE adds renormalised single excitations. A CCSD(T)-corrected value is RPA+rSE's on the slab, or failing that r²SCAN+rVV10's, plus CCSD(T)'s difference from it on a capped cluster."], "members": [{"member": "hydroxylated monoclinic HfO₂(-111), with 2.3 terminal OH and 2.3 bridging OH per nm²", "note": "0.8 per nm²; P bonded to the surface's Hf at 2.88 Å; in r²SCAN+rVV10 its class is unchecked against measurements; in RPA+rSE its class is unchecked against measurements", "RPA+rSE": -0.82, "RPA": -0.68, "r²SCAN+rVV10": -0.78, "rev-vdW-DF2": -0.67, "RPBE-D3": -0.66, "HSE06-D3": -0.87, "ωB97M-V": -0.8}, {"member": "amorphous HfO₂ with 6.7 OH per nm²", "note": "0.8 per nm²; P bonded to the surface's Hf at 2.98 Å, reaching below the outermost atoms; in r²SCAN+rVV10 its class is unchecked against measurements; in RPA+rSE its class is unchecked against measurements", "RPA+rSE": -0.62, "RPA": -0.46, "r²SCAN+rVV10": -0.59, "rev-vdW-DF2": -0.5, "RPBE-D3": -0.53, "HSE06-D3": -0.7, "ωB97M-V": -0.61}], "agreement": {"margin": 0.05, "all methods": {"on_each_member's_sign": {"agree": 2, "disagree": 0}, "on_each_pair's_order": {"agree": 1, "disagree": 0}}, "RPA against RPA+rSE": {"on_each_member's_sign": {"agree": 2, "disagree": 0}, "on_each_pair's_order": {"agree": 1, "disagree": 0}, "mean_difference": 0.15, "mean_absolute_difference_as_percent_of_the_mean_size": 20.8, "mean_absolute_difference_in_changes_between_members_as_percent_of_their_mean_size": 10.0}, "r²SCAN+rVV10 against RPA+rSE": {"on_each_member's_sign": {"agree": 2, "disagree": 0}, "on_each_pair's_order": {"agree": 1, "disagree": 0}, "mean_difference": 0.035, "mean_absolute_difference_as_percent_of_the_mean_size": 4.9, "mean_absolute_difference_in_changes_between_members_as_percent_of_their_mean_size": 5.0}, "rev-vdW-DF2 against RPA+rSE": {"on_each_member's_sign": {"agree": 2, "disagree": 0}, "on_each_pair's_order": {"agree": 1, "disagree": 0}, "mean_difference": 0.135, "mean_absolute_difference_as_percent_of_the_mean_size": 18.7, "mean_absolute_difference_in_changes_between_members_as_percent_of_their_mean_size": 15.0}, "RPBE-D3 against RPA+rSE": {"on_each_member's_sign": {"agree": 2, "disagree": 0}, "on_each_pair's_order": {"agree": 1, "disagree": 0}, "mean_difference": 0.125, "mean_absolute_difference_as_percent_of_the_mean_size": 17.4, "mean_absolute_difference_in_changes_between_members_as_percent_of_their_mean_size": 35.0}, "HSE06-D3 against RPA+rSE": {"on_each_member's_sign": {"agree": 2, "disagree": 0}, "on_each_pair's_order": {"agree": 1, "disagree": 0}, "mean_difference": -0.065, "mean_absolute_difference_as_percent_of_the_mean_size": 9.0, "mean_absolute_difference_in_changes_between_members_as_percent_of_their_mean_size": 15.0}, "ωB97M-V against RPA+rSE": {"on_each_member's_sign": {"agree": 2, "disagree": 0}, "on_each_pair's_order": {"agree": 1, "disagree": 0}, "mean_difference": 0.015, "mean_absolute_difference_as_percent_of_the_mean_size": 2.1, "mean_absolute_difference_in_changes_between_members_as_percent_of_their_mean_size": 5.0}}}]}